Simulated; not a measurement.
{"material": "R-3m Ba₃Nb₂O₈(01-12) on P-4m2 InGaAs₂(100) [zincblende (110)]", "family": "junctions of semiconductors and insulators", "design": {"substrate": "InGaAs2", "film": "Ba3Nb2O8", "fit": 1}, "method": "One abrupt interface between two stoichiometric slabs in vacuum, at 0 K, with the film strained to the substrate. Indices are on the axes of each space group's standard setting. Each crystal was relaxed beforehand in r²SCAN+rVV10 in VASP. The learned potential PET-MAD ranked its faces and endings, and with D3 chose the arrangement, and but for magnetic metals and some other magnets set the film's thinning and inner displacements and each slab's far face, which DFT holds as they are. r²SCAN+rVV10 in our DFT code (PAW, 480 eV, dipole correction) relaxed up to 6 Å on each side of the interface, and the same atoms of each slab alone, for up to three pairs of endings. The values are those of the pair with the highest work of separation less the cost of its two cuts, which is the potential's less what the bare slabs gain in DFT. Band edges are those of the unstrained bulk crystals in HSE06, plus any spin–orbit shift from r²SCAN in VASP, lined up by the atoms' potentials in each slab's middle, and followed to the interface along any field there.", "check_against_measurements": {"summary": "The valence offsets were compared with published measurements on 103 pairs, whatever face was measured, and the conduction offsets on 40, many of them derived from measured gaps. They were 0.91 and 0.93 eV off (root mean square). Half of the valence offsets were within 0.38 eV, but 19 missed by over 1 eV, and the worst by 3.9 eV. Sorted afterwards, those with a face that is said to be made neutral by a partly filled plane, or with a warning of a field, did no better than predicting no change, and those with a gap of over 6 eV were about 1.2 eV off. The work and the dipole are unchecked. About a fifth of the library was added after this comparison: most of its magnets, ordered alloys and semimetals, every crystal of over 24 atoms, and those with Pr, Nd or a noble gas.", "properties": {"valence offset": {"bar": "missed, with a mean error in a change of 0.92 eV, against a bar of 0.35 and 1.76 for predicting no change", "least_change_taken_as_resolved": "0.95 eV"}, "conduction offset": {"bar": "missed, with a mean error in a change of 0.70 eV, against a bar of 0.35 and 1.42 for predicting no change", "least_change_taken_as_resolved": "0.95 eV"}}}, "known_limit": "Our DFT code often warns that a k-mesh, which is shifted off Γ, lacks the crystal's symmetry. For 107 bulk crystals with that warning, the HSE06 gaps were within 0.1 eV of VASP's. Its effect on the slabs is untested.", "warnings": ["Under this face, InGaAs₂'s ordered cell has planes with unlike shares of In and Ga, where a random alloy's are alike. So its bare levels and the values belong to this ordering and ending, and needn't be the alloy's.", "InGaAs₂ is a small ordered cell, which stands for a crystal whose mixed atoms are usually disordered. Its gap and band edges may differ from a random one's by a few tenths of an eV.", "Nothing tests how far the two crystals would react in time, or whether this interface could be grown. Other faces, endings or oxygen contents can give very different values."], "substrate": {"formula": "InGaAs2", "space_group": "P-4m2", "lattice_lengths_A": [4.129, 4.129, 5.929], "face": "(100)", "cells_in_the_ending": 1, "outer_planes_before_relaxing": "InAs, GaAs at 2.1 Å", "on_the_relaxed_bare_face": "each element's outermost atom lies at a depth of 0.0 Å for As, 0.6 Å for In and 2.2 Å for Ga", "hse06_gap_eV": 0.56, "r2scan_rvv10_gap_without_spin_orbit_coupling_eV": 0.33, "spin_orbit_coupling_included": true, "bare_ionisation_energy_eV": 4.96, "bare_electron_affinity_eV": 4.4}, "film": {"formula": "Ba3Nb2O8", "space_group": "R-3m", "lattice_lengths_A": [6.006, 6.006, 21.349], "face": "(01-12)", "cells_in_the_ending": 1, "outer_planes_before_relaxing": "O, BaO at 0.4 Å, Nb at 1.3 Å, BaO₂ at 2.1 Å", "on_the_relaxed_bare_face": "each element's outermost atom lies at a depth of 0.0 Å for O, 0.6 Å for Ba and 1.3 Å for Nb", "note": "The lattice lengths are the unstrained crystal's, and the bare levels the strained film's.", "hse06_gap_eV": 6.19, "r2scan_rvv10_gap_without_spin_orbit_coupling_eV": 5.24, "spin_orbit_coupling_included": true, "bare_ionisation_energy_eV": 6.87, "bare_electron_affinity_eV": 0.68}, "fit": "1 cell of Ba₃Nb₂O₈(01-12) on 2 of InGaAs₂(100), with [2-1-10] along [001], in 49.0 Å² and 100 atoms; the film is strained by +4.3% and −1.3% in the plane and −1.4% along its normal", "values": {"valence_offset_eV": -3.47, "conduction_offset_eV": 2.16, "work_of_separation_J_per_m2": 0.94, "shortest_distance_across_A": 2.21, "interface_dipole_eV": -1.57, "alignment": "straddling (type I), with the lower conduction edge in InGaAs₂ and the higher valence edge in InGaAs₂"}, "standard_errors": {"valence_offset_eV": 0.04, "conduction_offset_eV": 0.04, "interface_dipole_eV": 0.07, "shortest_distance_across_A": 0.13}, "definitions": {"valence_offset_eV": "The film's valence edge less the substrate's.", "conduction_offset_eV": "The film's conduction edge less the substrate's.", "work_of_separation_J_per_m2": "The energy to part the interface into two relaxed slabs, with the film still strained.", "shortest_distance_across_A": "The shortest distance between an atom of the substrate and one of the film.", "interface_dipole_eV": "How far joining raises the film's levels against the substrate's, from where a common vacuum level puts them.", "standard_errors": "Rough allowances for tied endings, a field in a slab, charge in r²SCAN's bands or a semimetal's gap on the k-mesh. They aren't statistical, and leave out the method's own error."}, "search": ["the learned potential PET-MAD, with D3's dispersion, relaxed 32 placings of 2 pairs of endings, and has a work of separation of 0.90 J/m² for this one", "InGaAs₂ ends, before relaxing and in one cell of its face, in InAs, GaAs at 2.1 Å", "Ba₃Nb₂O₈ ends, before relaxing and in one cell of its face, in O, BaO at 0.4 Å, Nb at 1.3 Å, BaO₂ at 2.1 Å", "InGaAs₂'s indices are on its ordered cell's axes, and its (100) is the (110) face of its parent zincblende"], "other_endings": ["in the same DFT with InGaAs₂ ending in GaAs, InAs at 2.1 Å, which ranks 0.01 J/m² behind: valence offset −3.39 eV, conduction offset +2.24 eV, dipole −1.70 eV and work of separation 0.93 J/m², with a bare ionisation energy of 5.18 eV for InGaAs₂ and O–Ga nearest across (its joined cell's furthest atom, of O, moved 0.49 Å)", "another pair of endings ties with the first, in this ranking or in the potential's alone, so its values could have come first"], "bonding": "shortest distance across 2.21 Å (O–In, the film's atom first); contacts within 1.17 times their covalent radii and 0.7 Å of both atoms' shortest: O–In 4.1 per nm² at 2.21–2.22 Å, Ba–As 4.1 per nm² at 3.18–3.31 Å", "structure": {"cell_A": [[0.0, 5.929, 0.0], [-8.257, 0.0, 0.0], [0.0, 0.0, 56.0]], "symbols": "Ga As In As Ga As In As Ga As In As Ga As In As Ga As In As Ga As In As Ga As In As Ga As In As Ga As In As Ga As In As Ga As In As Ga As In As O Ba O Nb O O Ba O O Nb O Ba O O Ba O Nb O O Ba O O Nb O Ba O O Ba O Nb O O Ba O O Nb O Ba O O Ba O Nb O O Ba O O Nb O Ba O", "substrate_atoms": 48, "positions_from_the_learned_potential_A": [[-2.07, 2.57, 7.3], [-4.13, 1.47, 6.53], [-4.13, 0.03, 8.76], [-2.07, 4.35, 8.96], [-2.06, 2.94, 11.0], [-4.13, 1.56, 10.93], [-4.13, 0.0, 13.03], [-2.06, 4.33, 13.03], [-2.06, 2.96, 15.1], [-4.13, 1.6, 15.1], [-4.13, 0.0, 17.16], [-2.06, 4.33, 17.16], [-2.06, 2.96, 19.23], [-4.13, 1.6, 19.23], [-4.13, 0.0, 21.29], [-2.06, 4.33, 21.29], [-2.06, 2.96, 23.35], [-4.13, 1.6, 23.35], [-4.12, 0.03, 25.44], [-2.07, 4.33, 25.4], [-2.03, 3.04, 27.51], [-4.12, 1.67, 27.5], [-4.18, 5.67, 29.24], [-2.0, 4.26, 29.62], [-6.2, 2.57, 7.3], [-0.0, 1.47, 6.53], [-8.26, 0.03, 8.76], [-6.19, 4.35, 8.96], [-6.19, 2.94, 11.0], [-8.26, 1.56, 10.93], [0.0, 0.0, 13.03], [-6.19, 4.33, 13.03], [-6.19, 2.96, 15.1], [0.0, 1.6, 15.1], [0.0, 0.0, 17.16], [-6.19, 4.33, 17.16], [-6.19, 2.96, 19.23], [0.0, 1.6, 19.23], [0.0, 0.0, 21.29], [-6.19, 4.33, 21.29], [-6.19, 2.96, 23.35], [0.0, 1.6, 23.35], [-0.01, 0.0, 25.43], [-6.19, 4.35, 25.39], [-6.23, 2.97, 27.42], [-0.01, 1.6, 27.51], [-8.2, 5.82, 29.49], [-6.25, 4.1, 29.55], [-2.52, 2.57, 49.47], [-3.45, 0.22, 48.94], [-7.86, 2.52, 48.62], [-1.29, 3.04, 48.19], [-5.07, 4.72, 47.41], [-4.87, 1.58, 47.28], [-7.4, 0.38, 47.15], [-1.63, 1.91, 46.74], [-1.49, 4.87, 47.7], [-5.18, 3.17, 46.38], [-6.81, 3.02, 45.51], [-3.17, 0.16, 45.33], [-3.85, 3.33, 45.1], [-0.29, 0.06, 44.75], [-0.96, 3.12, 44.43], [-5.51, 0.18, 44.22], [-7.19, 0.15, 43.47], [-2.58, 1.66, 42.79], [-2.59, 4.62, 42.8], [-4.98, 3.11, 42.59], [-7.36, 4.59, 42.39], [-7.38, 1.63, 42.39], [-2.77, 0.17, 41.71], [-4.44, 0.2, 40.91], [-0.73, 3.13, 40.72], [-1.4, 0.16, 40.46], [-6.18, 3.1, 40.11], [-6.85, 0.16, 39.85], [-3.14, 3.12, 39.67], [-4.81, 3.11, 38.86], [-0.21, 4.63, 38.18], [-0.21, 1.65, 38.19], [-2.6, 0.15, 37.98], [-4.98, 1.62, 37.78], [-5.01, 4.6, 37.78], [-0.39, 3.13, 37.1], [-2.1, 3.14, 36.4], [-6.59, 0.16, 36.11], [-7.33, 3.14, 35.78], [-3.76, 0.09, 35.49], [-4.41, 3.13, 35.3], [-0.71, 0.18, 35.09], [-2.37, 0.12, 34.26], [-6.02, 1.54, 33.62], [-6.06, 4.54, 33.25], [-0.18, 3.0, 33.3], [-2.5, 4.47, 33.3], [-2.54, 1.69, 33.32], [-6.17, 0.23, 32.35], [-7.82, 0.6, 31.55], [-4.05, 3.06, 31.75], [-4.68, 0.52, 31.25]], "relaxed_positions_A": [[-2.07, 2.57, 7.3], [-4.13, 1.47, 6.53], [-4.13, 0.03, 8.76], [-2.07, 4.35, 8.96], [-2.06, 2.94, 11.0], [-4.13, 1.56, 10.93], [-4.13, 0.0, 13.03], [-2.06, 4.33, 13.03], [-2.06, 2.96, 15.1], [-4.13, 1.6, 15.1], [-4.13, 0.0, 17.16], [-2.06, 4.33, 17.16], [-2.06, 2.96, 19.23], [-4.13, 1.6, 19.23], [-4.13, 0.0, 21.29], [-2.06, 4.33, 21.29], [-2.06, 2.96, 23.35], [-4.13, 1.6, 23.35], [-4.12, 0.03, 25.44], [-2.08, 4.33, 25.4], [-2.03, 3.04, 27.51], [-4.13, 1.67, 27.51], [-4.19, 5.67, 29.24], [-2.0, 4.27, 29.62], [-6.2, 2.57, 7.3], [-0.0, 1.47, 6.53], [-8.26, 0.03, 8.76], [-6.19, 4.35, 8.96], [-6.19, 2.94, 11.0], [-8.26, 1.56, 10.93], [0.0, 0.0, 13.03], [-6.19, 4.33, 13.03], [-6.19, 2.96, 15.1], [0.0, 1.6, 15.1], [0.0, 0.0, 17.16], [-6.19, 4.33, 17.16], [-6.19, 2.96, 19.23], [0.0, 1.6, 19.23], [0.0, 0.0, 21.29], [-6.19, 4.33, 21.29], [-6.19, 2.96, 23.35], [0.0, 1.6, 23.35], [-0.02, -0.0, 25.43], [-6.19, 4.35, 25.4], [-6.25, 2.97, 27.44], [-0.02, 1.6, 27.51], [-8.22, 5.85, 29.51], [-6.28, 4.12, 29.57], [-2.5, 2.56, 49.45], [-3.43, 0.21, 48.91], [-7.84, 2.51, 48.6], [-1.27, 3.03, 48.16], [-5.05, 4.71, 47.38], [-4.84, 1.57, 47.25], [-7.38, 0.37, 47.12], [-1.61, 1.9, 46.71], [-1.47, 4.86, 47.68], [-5.16, 3.16, 46.36], [-6.79, 3.01, 45.49], [-3.15, 0.15, 45.3], [-3.83, 3.32, 45.08], [-0.27, 0.05, 44.73], [-0.94, 3.11, 44.4], [-5.48, 0.17, 44.2], [-7.17, 0.14, 43.45], [-2.56, 1.65, 42.77], [-2.57, 4.61, 42.78], [-4.96, 3.1, 42.56], [-7.34, 4.58, 42.36], [-7.36, 1.62, 42.37], [-2.75, 0.16, 41.69], [-4.42, 0.19, 40.89], [-0.71, 3.12, 40.7], [-1.38, 0.15, 40.44], [-6.16, 3.09, 40.08], [-6.83, 0.15, 39.83], [-3.12, 3.11, 39.65], [-4.79, 3.1, 38.84], [-0.19, 4.62, 38.16], [-0.19, 1.64, 38.17], [-2.58, 0.14, 37.95], [-4.96, 1.61, 37.75], [-4.99, 4.59, 37.76], [-0.37, 3.12, 37.08], [-2.09, 3.13, 36.41], [-6.58, 0.14, 36.07], [-7.3, 3.14, 35.76], [-3.77, 0.08, 35.46], [-4.4, 3.12, 35.28], [-0.75, 0.19, 35.15], [-2.36, 0.1, 34.25], [-6.0, 1.52, 33.62], [-6.03, 4.54, 33.27], [-0.15, 2.98, 33.26], [-2.47, 4.45, 33.31], [-2.5, 1.67, 33.28], [-6.14, 0.22, 32.34], [-7.82, 0.61, 31.59], [-4.03, 3.05, 31.74], [-4.66, 0.53, 31.26]], "largest_force_eV_per_A": 0.047}, "run_times": ["structure search with the learned potential PET-MAD and D3 (100 atoms): 258 s on 16 vCPUs (AMD EPYC).", "r²SCAN+rVV10 potentials and edges of a bulk crystal in our DFT code, 2 runs (4 to 13 atoms): 6 s each on 16 vCPUs (AMD EPYC).", "HSE06 band edges of a bulk crystal in our DFT code, 2 runs (4 to 13 atoms): 7 to 11 s each on 16 vCPUs (AMD EPYC).", "r²SCAN+rVV10 relaxation of a slab in our DFT code, 5 runs (48 to 100 atoms): 36 to 878 s each on 16 vCPUs (AMD EPYC, Intel Xeon).", "r²SCAN+rVV10 single point of a slab in our DFT code, 5 runs (48 to 100 atoms): 32 to 191 s each on 16 vCPUs (AMD EPYC, Intel Xeon)."]}